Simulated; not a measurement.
{"material": "P6/mmm AlB₂(0001) on P-4m2 Si₃Ge(112) [diamond structure (110)]", "family": "metals on semiconductors and insulators", "design": {"substrate": "Si3Ge", "film": "AlB2", "fit": 1}, "method": "One abrupt interface between two stoichiometric slabs in vacuum, at 0 K, with the film strained to the substrate. Indices are on the axes of each space group's standard setting. Each crystal was relaxed beforehand in r²SCAN+rVV10 in VASP. The learned potential PET-MAD ranked its faces and endings, and with D3 chose the arrangement, and but for magnetic metals and some other magnets set the film's thinning and inner displacements and each slab's far face, which DFT holds as they are. r²SCAN+rVV10 in our DFT code (PAW, 480 eV, dipole correction) relaxed up to 6 Å on each side of the interface, and the same atoms of each slab alone, for up to three pairs of endings. The values are those of the pair with the highest work of separation less the cost of its two cuts, which is the potential's less what the bare slabs gain in DFT. Band edges are those of the unstrained bulk crystals in HSE06, plus any spin–orbit shift from r²SCAN in VASP, lined up by the atoms' potentials in each slab's middle, and followed to the interface along any field there.", "check_against_measurements": {"summary": "The barriers were compared with published measurements on 249 pairs, whatever face was measured and with a pair's two barriers related by its measured gap, and were 0.45 eV off for electrons and 0.53 for holes (root mean square), with the largest misses on wide gaps. Their differences between two substrates under one metal beat predicting none, though for electrons only narrowly without the gaps of over 5 eV, but those between two metals on one substrate didn't: they were 0.44 eV off against 0.38, though 70% of those measured at 0.2 eV or more had the right sign. The works were compared with those of 62 pairs, mostly from liquid drops on ceramics or glass and then raised by 28% (the median by which the solid metals' calculated surface energies exceed their liquids' measured surface tensions), and were 0.76 J/m² too high on average, most of all on nitrides, SiC and diamond, and their differences were worse than predicting none (1.04 against 0.54 J/m²). The dipole is unchecked. Where two metals' barriers were calculated to differ by 0.65 eV or more, the measured difference was typically a third of that, so a ranking of metals is the calculation's, and may not hold in real contacts. The 25 electron barriers that were calculated at 0.6 eV or less, with 1.5 eV or more for holes, were 0.5 eV too low on average. About a fifth of the library was added after this comparison: most of its magnets, ordered alloys and semimetals, every crystal of over 24 atoms, and those with Pr, Nd or a noble gas. Eleven electron barriers with those metals, seven of them Cr's, were then 0.77 eV off, or 0.43 without Cr on BN, which was 2.2 eV too low. Three more were stopped unfinished.", "properties": {"electron barrier": {"bar": "missed, with an error in a change of substrate of 0.63 eV, against a bar of 0.40 and 1.31 for predicting no change", "least_change_taken_as_resolved": "0.65 eV"}, "hole barrier": {"bar": "missed, with an error in a change of substrate of 0.80 eV, against a bar of 0.40 and 1.71 for predicting no change", "least_change_taken_as_resolved": "0.8 eV"}}, "failed": {"a barrier's change between two metals on one substrate": "an error of 0.44 eV, against a bar of 0.40 and 0.38 for predicting no change", "work of separation": "an error in a change of 1.04 J/m², against a bar of 0.45 and 0.54 for predicting no change"}}, "known_limit": "Against measurements of liquid metals on crystals with a gap, this method's works of separation did worse than predicting no change. They are those of ideal, clean faces, and can be many times the measured ones, above all on diamond, SiC and nitrides.", "warnings": ["Si₃Ge is a small ordered cell, which stands for a crystal whose mixed atoms are usually disordered. Its gap and band edges may differ from a random one's by a few tenths of an eV.", "Nothing tests how far the two crystals would react in time, or whether this interface could be grown. Other faces, endings or oxygen contents can give very different values."], "caution": "Some of these results are doubtful; see the notes after them.", "substrate": {"formula": "Si3Ge", "space_group": "P-4m2", "lattice_lengths_A": [3.868, 3.868, 5.496], "face": "(112)", "cells_in_the_ending": 1, "outer_planes_before_relaxing": "Si₃Ge, Si₃Ge at 2.0 Å", "on_the_relaxed_bare_face": "each element's outermost atom lies at a depth of 0.0 Å for Ge and 0.3 Å for Si", "hse06_gap_eV": 0.82, "r2scan_rvv10_gap_without_spin_orbit_coupling_eV": 0.47, "spin_orbit_coupling_included": true, "bare_ionisation_energy_eV": 5.25, "bare_electron_affinity_eV": 4.42}, "film": {"formula": "AlB2", "space_group": "P6/mmm", "lattice_lengths_A": [2.988, 2.988, 3.265], "face": "(0001)", "cells_in_the_ending": 1, "outer_planes_before_relaxing": "B₂, Al at 1.6 Å", "on_the_relaxed_bare_face": "each element's outermost atom lies at a depth of 0.0 Å for B and 1.5 Å for Al", "note": "The lattice lengths are the unstrained crystal's, and the bare levels the strained film's.", "bare_work_function_eV": 6.01}, "fit": "11 cells of AlB₂(0001) on 2 of Si₃Ge(112), with [5-4-10] along [11-1], in 84.8 Å² and 236 atoms; the film is strained by +3.0% and −3.2% in the plane and +0.4% along its normal", "values": {"electron_barrier_eV": 0.36, "hole_barrier_eV": 0.47, "work_of_separation_J_per_m2": 2.01, "shortest_distance_across_A": 2.03, "interface_dipole_eV": 1.23}, "standard_errors": {}, "definitions": {"electron_barrier_eV": "The substrate's conduction edge less the Fermi level.", "hole_barrier_eV": "The Fermi level less the substrate's valence edge.", "work_of_separation_J_per_m2": "The energy to part the interface into two relaxed slabs, with the film still strained.", "shortest_distance_across_A": "The shortest distance between an atom of the substrate and one of the film.", "interface_dipole_eV": "How far joining raises the film's levels against the substrate's, from where a common vacuum level puts them."}, "search": ["the learned potential PET-MAD, with D3's dispersion, relaxed 32 placings of 2 pairs of endings, and has a work of separation of 2.15 J/m² for this one", "Si₃Ge ends, before relaxing and in one cell of its face, in Si₃Ge, Si₃Ge at 2.0 Å", "AlB₂ ends, before relaxing and in one cell of its face, in B₂, Al at 1.6 Å", "Si₃Ge's indices are on its ordered cell's axes, and its (112) is the (110) face of its parent diamond structure", "the far face of Si₃Ge, away from the interface, is capped with hydrogen, which the count of atoms includes"], "other_endings": ["in the same DFT with AlB₂ ending in Al, B₂ at 1.6 Å, which ranks 0.44 J/m² behind: electron barrier 0.20 eV, hole barrier 0.62 eV, dipole −0.19 eV and work of separation 1.62 J/m², with a bare work function of 4.44 eV for AlB₂ and Al–Si nearest across (its joined cell's furthest atom, of Ge, moved 0.46 Å; less sure, for charge in r²SCAN's own bands and states deep in a bare slab's gap)"], "bonding": "shortest distance across 2.03 Å (B–Si, the film's atom first); contacts within 1.17 times their covalent radii and 0.7 Å of both atoms' shortest: B–Si 9.4 per nm² at 2.03–2.25 Å, B–Ge 3.5 per nm² at 2.19–2.27 Å", "structure": {"cell_A": [[0.0, 7.754, 0.0], [-10.941, 0.0, 0.0], [0.0, 0.0, 50.4]], "symbols": "Si Ge Si Si Si Ge Si Si Si Ge Si Si Si Ge Si Si Si Ge Si Si Si Ge Si Si Si Ge Si Si Si Ge Si Si Si Ge Si Si Si Ge Si Si Si Ge Si Si Si Ge Si Si H H H H Si Ge Si Si Si Ge Si Si Si Ge Si Si Si Ge Si Si Si Ge Si Si Si Ge Si Si Si Ge Si Si Si Ge Si Si Si Ge Si Si Si Ge Si Si Si Ge Si Si Si Ge Si Si H H H H Al B B Al B B Al B B Al B B Al B B Al B B Al B B Al B B Al B B Al B B Al B B Al B B Al B B Al B B Al B B Al B B Al B B Al B B Al B B Al B B Al B B Al B B Al B B Al B B Al B B Al B B Al B B Al B B Al B B Al B B Al B B Al B B Al B B Al B B Al B B Al B B Al B B Al B B Al B B Al B B Al B B Al B B Al B B Al B B", "substrate_atoms": 104, "positions_from_the_learned_potential_A": [[-4.06, 3.8, 8.51], [-2.75, 5.78, 8.53], [-2.75, 1.87, 8.54], [-4.12, 7.72, 8.55], [-1.36, 1.85, 10.43], [-5.46, 3.82, 10.44], [-5.47, 7.69, 10.46], [-1.37, 5.77, 10.47], [-4.1, 7.66, 12.36], [-2.74, 1.87, 12.38], [-2.73, 5.75, 12.39], [-4.1, 3.84, 12.41], [-1.37, 5.72, 14.3], [-5.47, 7.68, 14.32], [-5.47, 3.8, 14.32], [-1.37, 1.89, 14.34], [-4.1, 3.79, 16.24], [-2.74, 5.75, 16.26], [-2.74, 1.88, 16.26], [-4.1, 7.71, 16.28], [-1.37, 1.86, 18.18], [-5.47, 3.82, 18.2], [-5.47, 7.7, 18.2], [-1.37, 5.78, 18.22], [-4.1, 7.69, 20.12], [-2.74, 1.89, 20.14], [-2.74, 5.77, 20.14], [-4.1, 3.85, 20.15], [-1.37, 5.76, 22.05], [-5.47, 7.72, 22.07], [-5.47, 3.84, 22.07], [-1.37, 1.92, 22.09], [-4.1, 3.83, 23.99], [-2.74, 5.79, 24.01], [-2.74, 1.91, 24.01], [-4.1, 7.75, 24.03], [-1.42, 1.85, 25.96], [-5.49, 3.84, 25.93], [-5.47, 7.72, 25.96], [-1.32, 5.83, 25.96], [-4.14, 7.66, 27.9], [-2.85, 1.91, 27.92], [-2.73, 5.82, 27.82], [-4.05, 3.94, 27.82], [-1.43, 5.7, 29.76], [-5.7, 7.49, 29.73], [-5.27, 4.01, 29.77], [-1.35, 1.93, 29.75], [-4.94, 3.8, 7.3], [-1.85, 5.8, 7.29], [-1.89, 1.84, 7.32], [-4.99, 7.72, 7.33], [-9.53, 3.8, 8.51], [-8.22, 5.78, 8.53], [-8.22, 1.87, 8.54], [-9.59, 7.72, 8.55], [-6.83, 1.85, 10.43], [-10.94, 3.82, 10.44], [-0.0, 7.69, 10.46], [-6.84, 5.77, 10.47], [-9.57, 7.66, 12.36], [-8.21, 1.87, 12.38], [-8.2, 5.75, 12.39], [-9.57, 3.84, 12.41], [-6.84, 5.72, 14.3], [0.0, 7.68, 14.32], [0.0, 3.8, 14.32], [-6.84, 1.89, 14.34], [-9.57, 3.79, 16.24], [-8.21, 5.75, 16.26], [-8.21, 1.88, 16.26], [-9.57, 7.71, 16.28], [-6.84, 1.86, 18.18], [0.0, 3.82, 18.2], [0.0, 7.7, 18.2], [-6.84, 5.78, 18.22], [-9.57, 7.69, 20.12], [-8.21, 1.89, 20.14], [-8.21, 5.77, 20.14], [-9.57, 3.85, 20.15], [-6.84, 5.76, 22.05], [0.0, 7.72, 22.07], [0.0, 3.84, 22.07], [-6.84, 1.92, 22.09], [-9.57, 3.83, 23.99], [-8.21, 5.79, 24.01], [-8.21, 1.91, 24.01], [-9.57, 7.75, 24.03], [-6.84, 1.88, 25.94], [-0.04, 3.8, 25.93], [-10.91, 7.75, 25.96], [-6.83, 5.81, 25.96], [-9.46, 7.71, 27.84], [-8.13, 1.93, 27.97], [-8.29, 5.71, 27.77], [-9.58, 3.81, 27.84], [-7.13, 5.59, 29.75], [-0.07, 7.7, 29.6], [-10.92, 3.86, 29.74], [-6.59, 2.09, 29.86], [-10.41, 3.8, 7.3], [-7.32, 5.8, 7.29], [-7.36, 1.84, 7.32], [-10.46, 7.72, 7.33], [-6.66, 6.21, 43.11], [-6.33, 0.09, 41.33], [-5.0, 6.68, 41.33], [-6.65, 6.2, 39.74], [-6.32, 0.08, 38.11], [-4.99, 6.68, 38.11], [-6.65, 6.2, 36.47], [-6.31, 0.08, 34.87], [-4.99, 6.67, 34.87], [-6.67, 6.18, 33.2], [-6.32, 0.09, 31.83], [-4.97, 6.7, 31.65], [-4.67, 0.57, 43.11], [-4.34, 2.2, 41.33], [-3.01, 1.04, 41.33], [-4.66, 0.56, 39.74], [-4.33, 2.2, 38.11], [-3.0, 1.04, 38.11], [-4.66, 0.56, 36.47], [-4.32, 2.2, 34.87], [-2.99, 1.03, 34.88], [-4.64, 0.54, 33.25], [-4.33, 2.18, 31.7], [-3.04, 1.03, 31.66], [-5.67, 3.39, 43.11], [-5.33, 5.02, 41.33], [-4.01, 3.86, 41.33], [-5.66, 3.38, 39.74], [-5.32, 5.02, 38.11], [-4.0, 3.86, 38.11], [-5.66, 3.38, 36.47], [-5.31, 5.02, 34.83], [-3.99, 3.85, 34.86], [-5.63, 3.4, 33.21], [-5.3, 5.02, 31.66], [-4.01, 3.83, 31.56], [-1.69, 7.62, 43.11], [-1.35, 1.5, 41.33], [-0.03, 0.33, 41.33], [-1.68, 7.61, 39.74], [-1.34, 1.49, 38.11], [-0.02, 0.33, 38.11], [-1.68, 7.61, 36.47], [-1.34, 1.49, 34.85], [-0.01, 0.33, 34.85], [-1.67, 7.6, 33.19], [-1.38, 1.49, 31.73], [-10.91, 0.33, 31.71], [-2.68, 2.68, 43.11], [-2.35, 4.32, 41.33], [-1.03, 3.15, 41.33], [-2.67, 2.68, 39.74], [-2.34, 4.31, 38.11], [-1.02, 3.15, 38.11], [-2.67, 2.68, 36.47], [-2.33, 4.31, 34.83], [-1.01, 3.15, 34.83], [-2.67, 2.66, 33.21], [-2.35, 4.3, 31.61], [-1.04, 3.14, 31.64], [-3.68, 5.5, 43.11], [-3.34, 7.14, 41.33], [-2.02, 5.97, 41.33], [-3.67, 5.5, 39.74], [-3.33, 7.13, 38.11], [-2.01, 5.97, 38.11], [-3.67, 5.5, 36.47], [-3.32, 7.13, 34.86], [-2.01, 5.97, 34.86], [-3.65, 5.47, 33.17], [-3.33, 7.16, 31.69], [-2.02, 5.97, 31.66], [-9.65, 6.91, 43.11], [-9.31, 0.79, 41.33], [-7.99, 7.38, 41.33], [-9.63, 6.91, 39.74], [-9.3, 0.79, 38.11], [-7.98, 7.38, 38.11], [-9.63, 6.91, 36.47], [-9.29, 0.79, 34.89], [-7.97, 7.38, 34.87], [-9.62, 6.92, 33.21], [-9.26, 0.8, 31.68], [-7.97, 7.41, 31.7], [-10.64, 1.98, 43.11], [-10.3, 3.61, 41.33], [-8.98, 2.45, 41.33], [-10.63, 1.97, 39.74], [-10.29, 3.61, 38.11], [-8.97, 2.45, 38.11], [-10.63, 1.97, 36.47], [-10.28, 3.61, 34.86], [-8.96, 2.45, 34.86], [-10.63, 1.98, 33.19], [-10.27, 3.61, 31.65], [-8.97, 2.43, 31.69], [-0.69, 4.8, 43.11], [-0.36, 6.43, 41.33], [-9.98, 5.27, 41.33], [-0.68, 4.79, 39.74], [-0.35, 6.43, 38.11], [-9.97, 5.27, 38.11], [-0.68, 4.79, 36.47], [-0.34, 6.42, 34.83], [-9.96, 5.26, 34.83], [-0.68, 4.79, 33.18], [-0.32, 6.43, 31.65], [-9.95, 5.27, 31.63], [-7.66, 1.27, 43.11], [-7.32, 2.91, 41.33], [-6.0, 1.74, 41.33], [-7.64, 1.27, 39.74], [-7.31, 2.9, 38.11], [-5.99, 1.74, 38.11], [-7.64, 1.27, 36.47], [-7.3, 2.9, 34.88], [-5.98, 1.74, 34.88], [-7.66, 1.3, 33.26], [-7.33, 2.88, 31.65], [-5.98, 1.74, 31.84], [-8.65, 4.09, 43.11], [-8.32, 5.73, 41.33], [-6.99, 4.56, 41.33], [-8.64, 4.09, 39.74], [-8.3, 5.72, 38.11], [-6.98, 4.56, 38.11], [-8.64, 4.09, 36.47], [-8.3, 5.72, 34.86], [-6.98, 4.56, 34.82], [-8.65, 4.11, 33.17], [-8.29, 5.75, 31.55], [-6.99, 4.56, 31.66]], "relaxed_positions_A": [[-4.06, 3.8, 8.51], [-2.75, 5.78, 8.53], [-2.75, 1.87, 8.54], [-4.12, 7.72, 8.55], [-1.36, 1.85, 10.43], [-5.46, 3.82, 10.44], [-5.47, 7.69, 10.46], [-1.37, 5.77, 10.47], [-4.1, 7.66, 12.36], [-2.74, 1.87, 12.38], [-2.73, 5.75, 12.39], [-4.1, 3.84, 12.41], [-1.37, 5.72, 14.3], [-5.47, 7.68, 14.32], [-5.47, 3.8, 14.32], [-1.37, 1.89, 14.34], [-4.1, 3.79, 16.24], [-2.74, 5.75, 16.26], [-2.74, 1.88, 16.26], [-4.1, 7.71, 16.28], [-1.37, 1.86, 18.18], [-5.47, 3.82, 18.2], [-5.47, 7.7, 18.2], [-1.37, 5.78, 18.22], [-4.1, 7.69, 20.12], [-2.74, 1.89, 20.14], [-2.74, 5.77, 20.14], [-4.1, 3.85, 20.15], [-1.37, 5.76, 22.05], [-5.47, 7.72, 22.07], [-5.47, 3.84, 22.07], [-1.37, 1.92, 22.09], [-4.1, 3.83, 23.99], [-2.74, 5.79, 24.01], [-2.74, 1.91, 24.01], [-4.1, 7.75, 24.03], [-1.43, 1.87, 25.97], [-5.49, 3.84, 25.92], [-5.46, 7.74, 25.95], [-1.32, 5.83, 25.95], [-4.12, 7.66, 27.88], [-2.84, 1.93, 27.94], [-2.73, 5.8, 27.81], [-4.07, 3.94, 27.82], [-1.44, 5.7, 29.75], [-5.7, 7.53, 29.7], [-5.38, 4.07, 29.73], [-1.3, 1.95, 29.74], [-4.94, 3.8, 7.3], [-1.85, 5.8, 7.29], [-1.89, 1.84, 7.32], [-4.99, 7.72, 7.33], [-9.53, 3.8, 8.51], [-8.22, 5.78, 8.53], [-8.22, 1.87, 8.54], [-9.59, 7.72, 8.55], [-6.83, 1.85, 10.43], [-10.94, 3.82, 10.44], [-0.0, 7.69, 10.46], [-6.84, 5.77, 10.47], [-9.57, 7.66, 12.36], [-8.21, 1.87, 12.38], [-8.2, 5.75, 12.39], [-9.57, 3.84, 12.41], [-6.84, 5.72, 14.3], [0.0, 7.68, 14.32], [0.0, 3.8, 14.32], [-6.84, 1.89, 14.34], [-9.57, 3.79, 16.24], [-8.21, 5.75, 16.26], [-8.21, 1.88, 16.26], [-9.57, 7.71, 16.28], [-6.84, 1.86, 18.18], [0.0, 3.82, 18.2], [0.0, 7.7, 18.2], [-6.84, 5.78, 18.22], [-9.57, 7.69, 20.12], [-8.21, 1.89, 20.14], [-8.21, 5.77, 20.14], [-9.57, 3.85, 20.15], [-6.84, 5.76, 22.05], [0.0, 7.72, 22.07], [0.0, 3.84, 22.07], [-6.84, 1.92, 22.09], [-9.57, 3.83, 23.99], [-8.21, 5.79, 24.01], [-8.21, 1.91, 24.01], [-9.57, 7.75, 24.03], [-6.85, 1.88, 25.95], [-0.05, 3.81, 25.92], [-10.93, 7.77, 25.96], [-6.81, 5.81, 25.94], [-9.48, 7.74, 27.83], [-8.13, 1.95, 27.98], [-8.3, 5.75, 27.72], [-9.57, 3.84, 27.82], [-7.15, 5.63, 29.7], [-0.11, 7.67, 29.59], [-10.89, 3.88, 29.74], [-6.57, 2.07, 29.86], [-10.41, 3.8, 7.3], [-7.32, 5.8, 7.29], [-7.36, 1.84, 7.32], [-10.46, 7.72, 7.33], [-6.65, 6.2, 43.14], [-6.31, 0.08, 41.36], [-4.99, 6.67, 41.36], [-6.64, 6.19, 39.76], [-6.3, 0.07, 38.14], [-4.98, 6.67, 38.14], [-6.64, 6.19, 36.5], [-6.31, 0.08, 34.9], [-4.98, 6.67, 34.9], [-6.66, 6.17, 33.19], [-6.32, 0.1, 31.86], [-4.97, 6.69, 31.67], [-4.66, 0.56, 43.14], [-4.32, 2.19, 41.36], [-3.0, 1.03, 41.36], [-4.65, 0.55, 39.76], [-4.31, 2.19, 38.14], [-2.99, 1.03, 38.14], [-4.65, 0.55, 36.5], [-4.32, 2.19, 34.92], [-3.0, 1.03, 34.91], [-4.61, 0.53, 33.24], [-4.32, 2.17, 31.76], [-3.01, 1.02, 31.72], [-5.65, 3.38, 43.14], [-5.32, 5.01, 41.36], [-4.0, 3.85, 41.36], [-5.64, 3.37, 39.76], [-5.31, 5.01, 38.14], [-3.99, 3.85, 38.14], [-5.64, 3.37, 36.5], [-5.31, 5.02, 34.86], [-3.99, 3.85, 34.88], [-5.61, 3.39, 33.21], [-5.29, 5.01, 31.67], [-3.98, 3.81, 31.62], [-1.68, 7.61, 43.14], [-1.34, 1.49, 41.36], [-0.02, 0.32, 41.36], [-1.67, 7.6, 39.76], [-1.33, 1.48, 38.14], [-0.01, 0.32, 38.14], [-1.66, 7.6, 36.5], [-1.33, 1.49, 34.88], [-0.01, 0.32, 34.88], [-1.67, 7.6, 33.18], [-1.36, 1.49, 31.76], [-10.91, 0.32, 31.73], [-2.67, 2.67, 43.14], [-2.34, 4.31, 41.36], [-1.01, 3.14, 41.36], [-2.66, 2.67, 39.76], [-2.32, 4.3, 38.14], [-1.0, 3.14, 38.14], [-2.66, 2.67, 36.5], [-2.33, 4.31, 34.87], [-1.01, 3.14, 34.86], [-2.68, 2.66, 33.21], [-2.34, 4.29, 31.66], [-1.03, 3.13, 31.68], [-3.67, 5.49, 43.14], [-3.33, 7.13, 41.36], [-2.01, 5.96, 41.36], [-3.65, 5.49, 39.76], [-3.32, 7.12, 38.14], [-2.0, 5.96, 38.14], [-3.65, 5.49, 36.5], [-3.32, 7.12, 34.87], [-2.0, 5.96, 34.88], [-3.64, 5.46, 33.14], [-3.32, 7.15, 31.71], [-2.01, 5.96, 31.68], [-9.63, 6.9, 43.14], [-9.3, 0.78, 41.36], [-7.98, 7.37, 41.36], [-9.62, 6.9, 39.76], [-9.29, 0.78, 38.14], [-7.97, 7.37, 38.14], [-9.62, 6.9, 36.5], [-9.29, 0.78, 34.91], [-7.96, 7.37, 34.91], [-9.6, 6.91, 33.2], [-9.26, 0.8, 31.73], [-7.96, 7.41, 31.77], [-10.63, 1.97, 43.14], [-10.29, 3.6, 41.36], [-8.97, 2.44, 41.36], [-10.62, 1.96, 39.76], [-10.28, 3.6, 38.14], [-8.96, 2.44, 38.14], [-10.62, 1.96, 36.5], [-10.28, 3.6, 34.87], [-8.96, 2.44, 34.88], [-10.6, 1.97, 33.19], [-10.27, 3.61, 31.68], [-8.96, 2.42, 31.72], [-0.68, 4.79, 43.14], [-0.35, 6.42, 41.36], [-9.96, 5.26, 41.36], [-0.67, 4.78, 39.76], [-0.34, 6.42, 38.14], [-9.95, 5.26, 38.14], [-0.67, 4.78, 36.5], [-0.34, 6.42, 34.86], [-9.95, 5.25, 34.86], [-0.67, 4.79, 33.18], [-0.31, 6.43, 31.68], [-9.94, 5.28, 31.64], [-7.64, 1.26, 43.14], [-7.31, 2.9, 41.36], [-5.99, 1.73, 41.36], [-7.63, 1.26, 39.76], [-7.3, 2.89, 38.14], [-5.98, 1.73, 38.14], [-7.63, 1.26, 36.5], [-7.3, 2.9, 34.91], [-5.98, 1.73, 34.91], [-7.67, 1.28, 33.26], [-7.31, 2.88, 31.69], [-5.97, 1.73, 31.88], [-8.64, 4.08, 43.14], [-8.3, 5.72, 41.36], [-6.98, 4.55, 41.36], [-8.63, 4.08, 39.76], [-8.29, 5.71, 38.14], [-6.97, 4.55, 38.14], [-8.63, 4.08, 36.5], [-8.29, 5.72, 34.88], [-6.97, 4.55, 34.84], [-8.64, 4.12, 33.14], [-8.29, 5.75, 31.57], [-6.97, 4.54, 31.67]], "largest_force_eV_per_A": 0.035}, "notes_on_the_results": {"warnings": ["Alone, the slab of Si₃Ge has states deep in its gap, as a face that isn't fully reconstructed does. Its bare levels, the dipole and the work may therefore be far from a real surface's, and so may the line-up where the crystals hardly bond."]}, "run_times": ["structure search with the learned potential PET-MAD and D3 (236 atoms): 372 s on 16 vCPUs (Intel Xeon).", "r²SCAN+rVV10 potentials and edges of a bulk crystal in our DFT code (4 atoms): 4 s on 16 vCPUs (AMD EPYC).", "HSE06 band edges of a bulk crystal in our DFT code (4 atoms): 7 s on 16 vCPUs (AMD EPYC).", "r²SCAN+rVV10 relaxation of a slab in our DFT code, 5 runs (104 to 236 atoms): 69 to 502 s each on 16 vCPUs (AMD EPYC, Intel Xeon).", "r²SCAN+rVV10 single point of a slab in our DFT code, 5 runs (104 to 236 atoms): 51 to 310 s each on 16 vCPUs (AMD EPYC, Intel Xeon)."]}